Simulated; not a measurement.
{"subject": "Segregation of Ru to the Σ11 (113)[1-10] symmetric tilt boundary of Cu (fcc)", "series": ["Guests at the Σ11 (113)[1-10] symmetric tilt boundary of Cu (fcc), in which the guest changes", "Ru at the grain boundaries of Cu (fcc), in which the boundary changes", "Ru at the Σ11 (113)[1-10] symmetric tilt boundary of fcc metals, in which the host changes"], "method": "Plane-wave PAW r²SCAN, at a cutoff of 450 eV, with no spin–orbit coupling, zero-point energy or entropy. The periodic cell has 176 sites and one guest for every 0.85 nm² of the boundary, 9.8 Å from its images. Its size is fixed, and its second boundary, whose atoms are held, is 12.0 Å away. The learned potential PET-MAD proposed forms at the boundary from 19 starts. r²SCAN relaxed 4 of those forms, mostly the likeliest to be lowest. The perfect crystal, in a cell of 108 sites, was searched likewise. The starts had the guest both on sites and in holes, and an atom that it replaces goes to the perfect crystal. A guest beside a vacancy wasn't tried, and a large one may lie lower there. Relaxations ran to 0.015 eV/Å, looser than the program's default, on 4 k-points with a Gaussian smearing of 0.25 eV. Each energy is a single point on 30 k-points, at a smearing of 0.15 eV, with a search for lower electronic states, extrapolated to no smearing. In those the program solves a few k-points and interpolates to the rest, which isn't its default, and the search's trials take a coarser mesh. The other cells' meshes are about as dense. The other methods are such single points on r²SCAN's lowest structures, scaled to their own volume of Cu: PBEsol (360 eV, lengths × 0.9964) and RPBE (360 eV, lengths × 1.0269). Neighbours are an element's atoms up to 1.25 times as far as its nearest. A segregation energy is a form's energy less that of the guest's lowest form in the perfect crystal, so a negative one means that the boundary binds it. Whether the guest would dissolve or precipitate isn't tested.", "known_errors": "In our tests on 14 cases in metals, twice the area moved the lowest segregation energy by 0.04 eV on average (6% of the mean size, and at most 0.20 eV), and the change in the work of separation by 0.05 eV on average (5% of the mean size, and at most 0.39 eV). Harder searches on other potentials found a form over 0.05 eV lower, in the bulk or at the boundary, in none of 40 random cases, and on the faces in 1 of 40.", "lab_check": "This sort missed its lab check, of segregation energies in metals. Differences between guests' enthalpies in one metal were off by 0.43 eV, or 139% of their measured size. The median of three of our higher-energy boundaries stood for a polycrystal. Ours is the lowest site's energy at 0 K, while a measurement is made hot, and averages over many sites.", "clean_boundary": {"method": "r²SCAN", "crystal": "fcc", "sigma": 11, "disorientation_deg": 50.48, "energy_J_m2": 0.348, "excess_volume_A": 0.14, "work_of_separation_J_m2": 3.36, "roomiest_hole_radius_A": 1.92, "roomiest_hole_radius_in_the_bulk_A": 1.79, "repeat_in_coincidence_cells": 1, "found_by": "A search of 2,376 trials on interatomic potentials, ranked by the learned PET-MAD, varied the grains' slide, the boundary's number of atoms and its repeat, at the crystal's composition. r²SCAN relaxed the lowest candidates, and this is the lowest of those that ended soundly, or the simplest that ties with it."}, "in_the_perfect_crystal": [{"form": "in place of Cu", "r²SCAN": {"site_without_the_guest": {"neighbours": "12 Cu at a mean 2.53 Å", "Voronoi_volume_A3": 11.4}, "guest_to_neighbours_A": {"Cu": [2.55, 2.55, 2.56, 2.56, 2.56, 2.56, 2.56, 2.56, 2.56, 2.56, 2.56, 2.56]}, "guest_Voronoi_volume_A3": 11.8, "largest_move_of_the_host_A": 0.03, "guest_Bader_charge_e": -0.25, "guest_Hirshfeld_moment_muB": 0.0}, "PBEsol": {"guest_Hirshfeld_moment_muB": 0.0}, "RPBE": {"guest_Hirshfeld_moment_muB": 0.0}}], "at_the_boundary": [{"form": "in place of Cu, on the plane (the roomiest site)", "such_places_per_nm2": 9.43, "r²SCAN": {"site_without_the_guest": {"neighbours": "12 Cu at a mean 2.57 Å", "Voronoi_volume_A3": 12.1}, "guest_to_neighbours_A": {"Cu": [2.56, 2.56, 2.57, 2.57, 2.58, 2.58, 2.58, 2.59, 2.63, 2.63, 2.63, 2.64]}, "guest_Voronoi_volume_A3": 12.5, "largest_move_of_the_host_A": 0.06, "guest_Bader_charge_e": -0.23, "guest_Hirshfeld_moment_muB": 0.0, "segregation_energy_eV": 0.0}, "PBEsol": {"guest_Hirshfeld_moment_muB": 0.0}, "RPBE": {"guest_Hirshfeld_moment_muB": 0.0}}, {"form": "in place of Cu, 2.2 Å from the plane", "such_places_per_nm2": 18.87, "r²SCAN": {"site_without_the_guest": {"neighbours": "12 Cu at a mean 2.53 Å", "Voronoi_volume_A3": 11.5}, "guest_to_neighbours_A": {"Cu": [2.53, 2.54, 2.54, 2.55, 2.55, 2.57, 2.57, 2.57, 2.57, 2.58, 2.58, 2.58]}, "guest_Voronoi_volume_A3": 11.9, "largest_move_of_the_host_A": 0.05, "guest_Bader_charge_e": -0.25, "guest_Hirshfeld_moment_muB": 0.0, "segregation_energy_eV": 0.04}}, {"form": "in place of Cu, 3.3 Å from the plane (the tightest site)", "such_places_per_nm2": 18.87, "r²SCAN": {"site_without_the_guest": {"neighbours": "12 Cu at a mean 2.52 Å", "Voronoi_volume_A3": 11.4}, "guest_to_neighbours_A": {"Cu": [2.54, 2.54, 2.54, 2.55, 2.55, 2.55, 2.55, 2.55, 2.56, 2.57, 2.57, 2.57]}, "guest_Voronoi_volume_A3": 11.8, "largest_move_of_the_host_A": 0.06, "guest_Bader_charge_e": -0.25, "guest_Hirshfeld_moment_muB": 0.0, "segregation_energy_eV": 0.07}}, {"form": "in place of Cu, 1.2 Å from the plane", "such_places_per_nm2": 18.87, "r²SCAN": {"site_without_the_guest": {"neighbours": "11 Cu at a mean 2.52 Å", "Voronoi_volume_A3": 11.8}, "guest_to_neighbours_A": {"Cu": [2.43, 2.54, 2.54, 2.54, 2.55, 2.56, 2.56, 2.56, 2.57, 2.61, 2.61]}, "guest_Voronoi_volume_A3": 12.3, "largest_move_of_the_host_A": 0.08, "guest_Bader_charge_e": -0.22, "guest_Hirshfeld_moment_muB": 0.0, "segregation_energy_eV": 0.13}}], "lowest_form": {"segregation_energy_eV": {"r²SCAN": 0.0, "PBEsol": -0.01, "RPBE": 0.03}, "agreement": "In r²SCAN, PBEsol and RPBE the value is within 0.05 eV of zero."}, "cohesion": {"method": "The cell is parted at the weakest cut that was found for the clean boundary (others may be as weak) by 13 Å of vacuum, with a dipole correction, and relaxed. The change in the work of separation is the guest's energy on the faces less that in its lowest form at the boundary (Rice and Wang's measure), so a positive one strengthens it and a negative one embrittles it. This is ideal brittle parting, with no plasticity, and it matters only as far as the guest gathers there. r²SCAN relaxed 3 of the potential's forms on the faces.", "lab_check": "This sort passed its lab check, of the sign of a guest's effect on cohesion in metals. Most of those measurements are loose, and the size of the change is unchecked.", "with_the_guest_in_its_lowest_form_on_or_just_under_either_face": {"form": "in place of Cu, 2.0 Å beneath the outermost plane of a face", "r²SCAN": {"site_without_the_guest": {"neighbours": "12 Cu at a mean 2.52 Å", "Voronoi_volume_A3": 11.3}, "guest_to_neighbours_A": {"Cu": [2.47, 2.47, 2.54, 2.54, 2.55, 2.56, 2.56, 2.57, 2.58, 2.58, 2.58, 2.58]}, "guest_Voronoi_volume_A3": 11.7, "largest_move_of_the_host_A": 0.09, "guest_Bader_charge_e": -0.23, "guest_Hirshfeld_moment_muB": 0.0, "change_in_work_function_eV": -0.04, "segregation_energy_eV": 0.02}, "PBEsol": {"guest_Hirshfeld_moment_muB": 0.0}, "RPBE": {"guest_Hirshfeld_moment_muB": 0.0}, "change_in_work_of_separation_eV_per_guest": {"r²SCAN": 0.03, "PBEsol": 0.03, "RPBE": -0.03}, "at_this_coverage": {"r²SCAN": {"J_m2": 0.01, "percent_of_the_clean_work": 0.2}}, "agreement": "In r²SCAN, PBEsol and RPBE the value is within 0.05 eV of zero."}, "with_the_guest_left_where_that_cut_finds_it": {"form": "in place of Cu, in the outermost plane of a face", "r²SCAN": {"site_without_the_guest": {"neighbours": "7 Cu at a mean 2.48 Å"}, "guest_to_neighbours_A": {"Cu": [2.49, 2.51, 2.51, 2.54, 2.54, 2.56, 2.56]}, "largest_move_of_the_host_A": 0.07, "guest_Bader_charge_e": -0.11, "guest_Hirshfeld_moment_muB": 1.72, "change_in_work_function_eV": 0.02, "segregation_energy_eV": 0.7}, "PBEsol": {"guest_Hirshfeld_moment_muB": 0.81}, "RPBE": {"guest_Hirshfeld_moment_muB": 1.4}, "change_in_work_of_separation_eV_per_guest": {"r²SCAN": 0.71, "PBEsol": 0.96, "RPBE": 0.83}, "at_this_coverage": {"r²SCAN": {"J_m2": 0.13, "percent_of_the_clean_work": 4.0}}, "agreement": "The methods agree on the sign. In r²SCAN, PBEsol and RPBE it raises the work of this parting, which isn't the easiest. They span 0.25 eV, or 26% of the largest."}}, "structure": {"about": "The lowest form at the boundary, relaxed in r²SCAN, in Å, from the guest outwards. The boundary is normal to z.", "cell": [[5.057, -8.386, 0.0], [5.057, 8.386, 0.0], [0.0, 0.0, 24.006]], "atoms": "Ru 0.00 0.00 0.00; Cu -2.55 0.07 0.00; Cu 2.56 0.06 0.00; Cu -0.01 -2.26 -1.21; Cu 0.00 -2.26 1.21; Cu 1.26 -0.32 -2.23; Cu 1.27 -0.32 2.23; Cu -1.28 -0.32 2.23; Cu -1.28 -0.32 -2.23; Cu 1.27 1.97 -1.20; Cu 1.27 1.96 1.20; Cu -1.27 1.97 1.20; Cu -1.28 1.97 -1.20; Cu 2.51 -2.22 -1.20; Cu 2.52 -2.22 1.19; Cu -2.53 -2.22 1.19; Cu -2.53 -2.22 -1.19; Cu -0.01 1.59 -3.32; Cu -0.01 1.59 3.32; Cu 1.26 -4.15 0.00; Cu -1.27 -4.15 0.00; Cu 3.79 -0.31 -2.21; Cu 3.79 -0.31 2.21; Cu -3.80 -0.31 2.21; Cu -3.80 -0.31 -2.21; Cu 1.25 -2.61 -3.34; Cu 1.26 -2.61 3.34; Cu -1.27 -2.61 3.34; Cu -1.28 -2.60 -3.34; Cu 1.27 4.25 0.00; Cu -1.27 4.25 0.00; Cu 3.79 1.97 -1.20; Cu -0.01 -0.69 4.39; Cu -0.01 -0.69 -4.39; Cu 3.80 1.97 1.20; Cu -3.80 1.97 1.20; Cu -3.81 1.97 -1.20; Cu 0.00 3.88 2.20; Cu -0.01 3.88 -2.20; Cu 2.52 1.59 -3.33; Cu 2.52 1.59 3.33; Cu -2.54 1.59 3.33; Cu -2.54 1.59 -3.33; Cu -0.01 -4.51 -2.22; Cu -0.01 -4.51 2.22; Cu 2.52 -0.69 -4.38; Cu 2.52 -0.69 4.38; Cu -2.54 -0.69 4.38; Cu -2.55 -0.69 -4.38; Cu 2.52 3.89 -2.20; Cu 2.53 3.89 2.20; Cu -2.54 3.89 2.20; Cu -2.54 3.89 -2.20; Cu 1.25 3.50 -4.37; Cu 1.25 3.50 4.37; Cu 1.25 1.21 -5.47; Cu 1.25 1.21 5.47; Cu -1.27 3.50 4.37; Cu -1.28 3.50 -4.37; Cu -1.28 1.21 5.47; Cu -1.28 1.21 -5.47; Cu -0.01 -2.99 5.48; Cu -0.02 -2.99 -5.48; Cu 0.00 6.16 1.19; Cu -0.01 6.16 -1.19; Cu 1.25 -4.89 4.38; Cu 1.25 -4.89 -4.38; Cu -1.28 -4.89 4.38; Cu -1.28 -4.89 -4.38; Cu 2.51 -2.98 -5.48; Cu 2.52 -2.98 5.48; Cu -2.54 -2.98 5.48; Cu -2.55 -2.98 -5.48; Cu 1.24 -1.08 6.53; Cu 1.24 -1.08 -6.53; Cu -1.28 -1.08 6.53; Cu -1.29 -1.08 -6.53; Cu 3.78 1.21 -5.48; Cu 3.78 1.21 5.48; Cu -3.81 1.21 5.48; Cu -3.81 1.21 -5.48; Cu 1.25 5.78 -3.33; Cu 1.26 5.78 3.33; Cu -1.27 5.78 3.33; Cu -1.28 5.78 -3.33; Cu -0.02 3.12 6.53; Cu -0.02 3.12 -6.53; Cu -0.01 -6.80 -3.33; Cu -0.01 -6.80 3.33; Cu 3.78 -1.08 6.54; Cu 3.77 -1.08 -6.54; Cu -3.81 -1.08 6.54; Cu -3.82 -1.08 -6.54; Cu 2.51 3.12 -6.53; Cu 2.51 3.12 6.53; Cu -2.55 3.12 6.53; Cu -0.02 0.82 7.63; Cu -0.02 0.82 -7.63; Cu -2.55 3.12 -6.53; Cu -0.02 5.40 -5.47; Cu -0.01 5.40 5.47; Cu 2.50 0.83 -7.63; Cu 2.50 0.83 7.63; Cu -2.55 0.83 7.63; Cu -2.55 0.83 -7.63; Cu 0.00 -8.34 0.00; Cu -0.02 -5.27 6.53; Cu -0.02 -5.27 -6.54; Cu 1.24 -3.37 -7.63; Cu 1.24 -3.37 7.63; Cu -1.29 -3.37 7.63; Cu -1.29 -3.37 -7.63; Cu -0.03 -1.46 8.68; Cu -0.03 -1.46 -8.68; Cu -0.01 7.69 4.38; Cu -0.02 7.69 -4.38; Cu 2.50 -1.46 8.68; Cu 2.50 -1.46 -8.68; Cu -2.56 -1.46 8.68; Cu -2.56 -1.46 -8.68; Cu 1.24 2.74 8.68; Cu 1.23 2.74 -8.68; Cu -1.29 2.74 8.68; Cu -1.29 2.74 -8.68; Cu 1.24 5.02 -7.63; Cu 1.24 5.02 7.63; Cu -1.29 5.02 7.63; Cu -1.29 5.02 -7.63; Cu 1.23 0.45 9.80; Cu 1.23 0.45 -9.80; Cu -1.30 0.45 9.80; Cu -1.30 0.45 -9.80; Cu 1.24 -5.65 8.68; Cu 1.24 -5.65 -8.68; Cu -1.29 -5.65 8.68; Cu -1.29 -5.65 -8.68; Cu -0.03 -3.75 9.80; Cu -0.03 -3.75 -9.80; Cu 3.76 0.45 9.80; Cu 3.76 0.45 -9.80; Cu -3.82 0.45 9.80; Cu -3.82 0.45 -9.80; Cu -0.02 -7.56 7.63; Cu -0.02 -7.56 -7.63; Cu 2.50 -3.75 9.80; Cu 2.50 -3.75 -9.80; Cu -2.56 -3.75 9.80; Cu -2.56 -3.75 -9.80; Cu -0.03 4.64 9.80; Cu -0.03 4.64 -9.80; Cu 1.23 -1.83 10.81; Cu 1.23 -1.83 -10.81; Cu -1.30 -1.83 10.81; Cu -1.30 -1.83 -10.81; Cu -0.03 2.36 10.81; Cu -0.03 2.36 -10.81; Cu -0.03 6.93 -8.68; Cu -0.03 6.93 8.68; Cu 2.49 2.36 10.81; Cu 2.49 2.36 -10.81; Cu -2.56 2.36 10.81; Cu -2.56 2.36 -10.81; Cu 3.76 -1.83 10.81; Cu 3.76 -1.83 -10.81; Cu -3.83 -1.83 10.81; Cu -3.83 -1.83 -10.81; Cu -0.03 0.09 12.00; Cu 2.49 0.09 12.00; Cu -2.56 0.09 12.00; Cu -0.03 -6.02 10.81; Cu -0.03 -6.02 -10.81; Cu 1.23 -4.10 12.00; Cu -1.30 -4.10 12.00; Cu 1.23 4.28 12.00; Cu -1.30 4.28 12.00; Cu -0.03 -8.30 12.00"}, "run_times": ["relaxations with the learned potential PET-MAD, which propose the guest's sites, 3 runs (108 to 176 atoms): 195 to 323 s each on 16 vCPUs (AMD EPYC, Intel Xeon).", "r²SCAN relaxation, 5 runs (108 to 176 atoms): 95 to 353 s each on 8 vCPUs (AMD EPYC).", "r²SCAN single point, with a search for lower electronic states, in the DFT code, 2 runs (108 to 176 atoms): 354 to 761 s each on 16 vCPUs (AMD EPYC).", "r²SCAN single point, with a search for lower electronic states, in the DFT code, 7 runs (108 to 176 atoms): 28 to 85 s each on one H200.", "PBEsol stresses of the perfect crystal, for its lattice, in the DFT code (1 atoms): 4 s on 16 vCPUs (AMD EPYC).", "PBEsol single point, with a search for lower electronic states, in the DFT code, 2 runs (108 atoms): 319 to 565 s each on 8 vCPUs (AMD EPYC).", "RPBE stresses of the perfect crystal, for its lattice, in the DFT code (1 atoms): 5 s on 16 vCPUs (AMD EPYC).", "RPBE single point, with a search for lower electronic states, in the DFT code, 2 runs (108 atoms): 466 to 758 s each on 8 vCPUs (AMD EPYC).", "r²SCAN relaxation, 8 runs (176 atoms): 12 to 28 s each on one H200.", "r²SCAN relaxation (176 atoms): 23 s on one H100.", "PBEsol single point, with a search for lower electronic states, in the DFT code, 4 runs (176 atoms): 29 to 37 s each on one H200.", "PBEsol single point, with a search for lower electronic states, in the DFT code (176 atoms): 531 s on 16 vCPUs (AMD EPYC).", "RPBE single point, with a search for lower electronic states, in the DFT code, 4 runs (176 atoms): 31 to 41 s each on one H200.", "RPBE single point, with a search for lower electronic states, in the DFT code (176 atoms): 399 s on 16 vCPUs (AMD EPYC).", "r²SCAN relaxation (176 atoms): 170 s on 16 vCPUs (AMD EPYC).", "r²SCAN single point, with a search for lower electronic states, in the DFT code (176 atoms): 83 s on one H100."]}